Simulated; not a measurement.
{"material": "F-43m AlAs(110) on Pnma La₂TiO₅(001)", "family": "junctions of semiconductors and insulators", "design": {"substrate": "La2TiO5", "film": "AlAs", "fit": 1}, "method": "One abrupt interface between two stoichiometric slabs in vacuum, at 0 K, with the film strained to the substrate. Indices are on the axes of each space group's standard setting. Each crystal was relaxed beforehand in r²SCAN+rVV10 in VASP. The learned potential PET-MAD ranked its faces and endings, and with D3 chose the arrangement, and but for magnetic metals and some other magnets set the film's thinning and inner displacements and each slab's far face, which DFT holds as they are. r²SCAN+rVV10 in our DFT code (PAW, 480 eV, dipole correction) relaxed up to 6 Å on each side of the interface, and the same atoms of each slab alone, for up to three pairs of endings. The values are those of the pair with the highest work of separation less the cost of its two cuts, which is the potential's less what the bare slabs gain in DFT. Band edges are those of the unstrained bulk crystals in HSE06, plus any spin–orbit shift from r²SCAN in VASP, lined up by the atoms' potentials in each slab's middle, and followed to the interface along any field there.", "check_against_measurements": {"summary": "The valence offsets were compared with published measurements on 103 pairs, whatever face was measured, and the conduction offsets on 40, many of them derived from measured gaps. They were 0.91 and 0.93 eV off (root mean square). Half of the valence offsets were within 0.38 eV, but 19 missed by over 1 eV, and the worst by 3.9 eV. Sorted afterwards, those with a face that is said to be made neutral by a partly filled plane, or with a warning of a field, did no better than predicting no change, and those with a gap of over 6 eV were about 1.2 eV off. The work and the dipole are unchecked. About a fifth of the library was added after this comparison: most of its magnets, ordered alloys and semimetals, every crystal of over 24 atoms, and those with Pr, Nd or a noble gas.", "properties": {"valence offset": {"bar": "missed, with a mean error in a change of 0.92 eV, against a bar of 0.35 and 1.76 for predicting no change", "least_change_taken_as_resolved": "0.95 eV"}, "conduction offset": {"bar": "missed, with a mean error in a change of 0.70 eV, against a bar of 0.35 and 1.42 for predicting no change", "least_change_taken_as_resolved": "0.95 eV"}}}, "known_limit": "Our DFT code often warns that a k-mesh, which is shifted off Γ, lacks the crystal's symmetry. For 107 bulk crystals with that warning, the HSE06 gaps were within 0.1 eV of VASP's. Its effect on the slabs is untested.", "warnings": ["Only those faces of La₂TiO₅ that have small cells were tried, so it may have one of lower energy.", "Nothing tests how far the two crystals would react in time, or whether this interface could be grown. Other faces, endings or oxygen contents can give very different values."], "substrate": {"formula": "La2TiO5", "space_group": "Pnma", "lattice_lengths_A": [10.996, 3.919, 11.378], "face": "(001)", "cells_in_the_ending": 1, "outer_planes_before_relaxing": "O, La at 0.3 Å, TiO₂ at 1.0 Å, O at 1.5 Å", "on_the_relaxed_bare_face": "each element's outermost atom lies at a depth of 0.0 Å for O, 0.2 Å for La and 0.9 Å for Ti", "hse06_gap_eV": 5.09, "r2scan_rvv10_gap_without_spin_orbit_coupling_eV": 3.82, "spin_orbit_coupling_included": true, "bare_ionisation_energy_eV": 6.06, "bare_electron_affinity_eV": 0.96}, "film": {"formula": "AlAs", "space_group": "F-43m", "lattice_lengths_A": [5.667, 5.667, 5.667], "face": "(110)", "cells_in_the_ending": 1, "outer_planes_before_relaxing": "AlAs, AlAs at 2.0 Å", "on_the_relaxed_bare_face": "each element's outermost atom lies at a depth of 0.0 Å for As and 0.7 Å for Al", "note": "The lattice lengths are the unstrained crystal's, and the bare levels the strained film's.", "hse06_gap_eV": 1.98, "r2scan_rvv10_gap_without_spin_orbit_coupling_eV": 1.76, "spin_orbit_coupling_included": true, "bare_ionisation_energy_eV": 5.64, "bare_electron_affinity_eV": 3.66}, "fit": "2 cells of AlAs(110) on 1 of La₂TiO₅(001), with [1-10] along [010], in 43.1 Å² and 100 atoms; the film is strained by −2.2% and −3.0% in the plane and +1.8% along its normal", "values": {"valence_offset_eV": 2.96, "conduction_offset_eV": -0.16, "work_of_separation_J_per_m2": 1.79, "shortest_distance_across_A": 1.75, "interface_dipole_eV": 2.55, "alignment": "straddling (type I), with the lower conduction edge in AlAs and the higher valence edge in AlAs"}, "standard_errors": {}, "definitions": {"valence_offset_eV": "The film's valence edge less the substrate's.", "conduction_offset_eV": "The film's conduction edge less the substrate's.", "work_of_separation_J_per_m2": "The energy to part the interface into two relaxed slabs, with the film still strained.", "shortest_distance_across_A": "The shortest distance between an atom of the substrate and one of the film.", "interface_dipole_eV": "How far joining raises the film's levels against the substrate's, from where a common vacuum level puts them."}, "search": ["the learned potential PET-MAD, with D3's dispersion, relaxed 48 placings of 3 pairs of endings, and has a work of separation of 1.83 J/m² for this one", "La₂TiO₅ ends, before relaxing and in one cell of its face, in O, La at 0.3 Å, TiO₂ at 1.0 Å, O at 1.5 Å", "AlAs ends, before relaxing and in one cell of its face, in AlAs, AlAs at 2.0 Å"], "other_endings": ["in the same DFT with La₂TiO₅ ending in O, La at 0.5 Å, O at 0.8 Å, TiO at 2.6 Å (the cut goes through a plane of TiO₂, and leaves it partly filled, with O), which ranks 0.68 J/m² behind: valence offset +3.61 eV, conduction offset +0.50 eV, dipole +3.60 eV and work of separation 1.21 J/m², with a bare ionisation energy of 5.66 eV for La₂TiO₅ and Al–O nearest across (its joined cell's furthest atom, of O, moved 1.71 Å; less sure, for a rearranged joined cell)", "in the same DFT with La₂TiO₅ ending in La, O at 0.3 Å, TiO₂ at 2.0 Å, O at 2.6 Å, which ranks 0.73 J/m² behind: valence offset +2.09 eV, conduction offset −1.03 eV, dipole +3.28 eV and work of separation 1.11 J/m², with a bare ionisation energy of 4.45 eV for La₂TiO₅ and Al–O nearest across (its joined cell's furthest atom, of O, moved 2.06 Å; less sure, for a rearranged joined cell)"], "bonding": "shortest distance across 1.75 Å (Al–O, the film's atom first); contacts within 1.17 times their covalent radii and 0.7 Å of both atoms' shortest: Al–O 4.6 per nm² at 1.75–1.87 Å, As–La 2.3 per nm² at 3.03 Å, As–Ti 2.3 per nm² at 3.12 Å", "structure": {"cell_A": [[3.919, 0.0, 0.0], [0.0, 10.996, 0.0], [0.0, 0.0, 53.76]], "symbols": "O La O O Ti O La O O La O Ti O O La O O La O O Ti O La O O La O Ti O O La O O La O O Ti O La O O La O Ti O O La O O La O O Ti O La O O La O Ti O O La O Al As Al As Al As Al As Al As Al As Al As Al As Al As Al As Al As Al As Al As Al As Al As Al As Al As Al As", "substrate_atoms": 64, "positions_from_the_learned_potential_A": [[2.94, 2.51, 7.04], [0.98, 3.83, 7.27], [2.94, 5.24, 7.91], [2.95, 8.78, 7.61], [0.97, 8.96, 8.04], [0.98, 10.55, 8.75], [2.94, 1.13, 8.95], [0.98, 2.5, 9.17], [0.98, 7.91, 9.47], [2.94, 6.41, 9.77], [0.98, 5.17, 10.56], [0.99, 3.42, 10.84], [2.94, 2.94, 10.86], [2.94, 10.93, 11.11], [0.98, 9.54, 11.54], [2.94, 8.01, 11.85], [0.98, 3.0, 12.63], [2.94, 1.49, 12.94], [0.98, 0.09, 13.41], [0.98, 8.11, 13.66], [2.94, 7.63, 13.7], [2.94, 5.91, 14.18], [0.98, 4.45, 14.68], [2.94, 3.09, 14.85], [2.94, 8.59, 15.33], [0.98, 9.94, 15.49], [2.94, 0.41, 16.0], [2.94, 2.13, 16.48], [0.98, 2.61, 16.51], [0.98, 5.59, 16.77], [2.94, 6.99, 17.24], [0.98, 8.5, 17.54], [2.94, 2.49, 18.32], [0.98, 4.0, 18.63], [2.94, 5.41, 19.1], [2.94, 8.38, 19.35], [0.98, 8.87, 19.39], [0.98, 10.59, 19.87], [2.94, 1.05, 20.37], [0.98, 2.41, 20.54], [0.98, 7.91, 21.02], [2.94, 6.55, 21.18], [0.98, 5.09, 21.69], [0.98, 3.37, 22.17], [2.94, 2.88, 22.2], [2.94, 10.9, 22.46], [0.98, 9.5, 22.92], [2.94, 7.99, 23.23], [0.98, 2.95, 24.02], [2.94, 1.43, 24.36], [0.98, 0.05, 24.76], [0.97, 8.1, 25.01], [2.99, 7.61, 25.02], [2.95, 5.84, 25.24], [0.99, 4.57, 25.94], [2.95, 3.17, 26.64], [2.94, 8.59, 26.66], [0.98, 9.91, 26.9], [2.95, 0.57, 26.93], [2.95, 1.97, 27.98], [0.98, 2.18, 28.61], [0.98, 5.91, 27.64], [2.94, 6.92, 28.47], [0.98, 8.35, 28.8], [0.97, 3.68, 46.0], [2.93, 10.34, 46.72], [2.93, 0.47, 44.54], [0.97, 1.89, 44.39], [0.97, 3.25, 42.37], [2.93, 10.17, 42.42], [2.93, 0.48, 40.36], [0.97, 1.89, 40.36], [0.97, 3.23, 38.32], [2.93, 10.14, 38.32], [2.93, 0.48, 36.28], [0.97, 1.89, 36.28], [0.97, 3.29, 34.29], [2.93, 10.07, 34.26], [2.93, 0.52, 32.31], [0.97, 1.88, 32.36], [0.98, 3.07, 30.25], [2.94, 10.66, 30.07], [0.97, 9.18, 46.0], [2.93, 4.84, 46.72], [2.93, 5.97, 44.54], [0.97, 7.39, 44.39], [0.97, 8.75, 42.37], [2.93, 4.67, 42.42], [2.93, 5.98, 40.36], [0.97, 7.39, 40.36], [0.97, 8.73, 38.32], [2.93, 4.64, 38.32], [2.93, 5.98, 36.28], [0.97, 7.39, 36.28], [0.97, 8.66, 34.21], [2.93, 4.7, 34.23], [2.94, 5.92, 32.12], [0.98, 7.43, 32.06], [0.98, 9.24, 30.31], [2.94, 4.43, 30.16]], "relaxed_positions_A": [[2.94, 2.51, 7.04], [0.98, 3.83, 7.27], [2.94, 5.24, 7.91], [2.95, 8.78, 7.61], [0.97, 8.96, 8.04], [0.98, 10.55, 8.75], [2.94, 1.13, 8.95], [0.98, 2.5, 9.17], [0.98, 7.91, 9.47], [2.94, 6.41, 9.77], [0.98, 5.17, 10.56], [0.99, 3.42, 10.84], [2.94, 2.94, 10.86], [2.94, 10.93, 11.11], [0.98, 9.54, 11.54], [2.94, 8.01, 11.85], [0.98, 3.0, 12.63], [2.94, 1.49, 12.94], [0.98, 0.09, 13.41], [0.98, 8.11, 13.66], [2.94, 7.63, 13.7], [2.94, 5.91, 14.18], [0.98, 4.45, 14.68], [2.94, 3.09, 14.85], [2.94, 8.59, 15.33], [0.98, 9.94, 15.49], [2.94, 0.41, 16.0], [2.94, 2.13, 16.48], [0.98, 2.61, 16.51], [0.98, 5.59, 16.77], [2.94, 6.99, 17.24], [0.98, 8.5, 17.54], [2.94, 2.49, 18.32], [0.98, 4.0, 18.63], [2.94, 5.41, 19.1], [2.94, 8.38, 19.35], [0.98, 8.87, 19.39], [0.98, 10.59, 19.87], [2.94, 1.05, 20.37], [0.98, 2.41, 20.54], [0.98, 7.91, 21.02], [2.94, 6.55, 21.18], [0.98, 5.09, 21.69], [0.98, 3.37, 22.17], [2.94, 2.88, 22.2], [2.94, 10.9, 22.46], [0.98, 9.5, 22.92], [2.94, 7.99, 23.23], [0.98, 2.96, 24.03], [2.94, 1.44, 24.38], [0.98, 0.05, 24.76], [0.98, 8.06, 25.0], [2.96, 7.57, 25.01], [2.94, 5.8, 25.21], [0.98, 4.56, 25.96], [2.94, 3.13, 26.62], [2.94, 8.55, 26.65], [0.98, 9.86, 26.86], [2.94, 0.55, 26.96], [2.94, 1.96, 28.0], [0.98, 2.17, 28.6], [0.98, 5.93, 27.64], [2.94, 6.92, 28.5], [0.98, 8.37, 28.82], [0.97, 3.69, 46.07], [2.94, 10.35, 46.78], [2.94, 0.48, 44.6], [0.98, 1.9, 44.46], [0.98, 3.26, 42.43], [2.94, 10.18, 42.49], [2.94, 0.49, 40.42], [0.98, 1.9, 40.42], [0.98, 3.24, 38.39], [2.94, 10.14, 38.39], [2.94, 0.49, 36.35], [0.98, 1.9, 36.35], [0.98, 3.3, 34.34], [2.94, 10.07, 34.33], [2.94, 0.53, 32.39], [0.98, 1.9, 32.4], [0.98, 3.03, 30.26], [2.94, 10.69, 30.14], [0.97, 9.18, 46.07], [2.94, 4.85, 46.78], [2.94, 5.97, 44.6], [0.98, 7.4, 44.46], [0.98, 8.76, 42.43], [2.94, 4.68, 42.49], [2.94, 5.99, 40.42], [0.98, 7.4, 40.42], [0.98, 8.73, 38.39], [2.94, 4.65, 38.39], [2.94, 5.99, 36.35], [0.98, 7.4, 36.35], [0.98, 8.65, 34.26], [2.94, 4.72, 34.29], [2.94, 5.91, 32.16], [0.98, 7.43, 32.08], [0.98, 9.27, 30.32], [2.94, 4.4, 30.18]], "largest_force_eV_per_A": 0.06}, "run_times": ["structure search with the learned potential PET-MAD and D3 (100 atoms): 281 s on 16 vCPUs (AMD EPYC).", "r²SCAN+rVV10 potentials and edges of a bulk crystal in our DFT code, 2 runs (2 to 32 atoms): 4 to 9 s each on 16 vCPUs (AMD EPYC).", "HSE06 band edges of a bulk crystal in our DFT code (32 atoms): 17 s on 60 vCPUs (AMD EPYC).", "HSE06 band edges of a bulk crystal in our DFT code (2 atoms): 6 s on 16 vCPUs (AMD EPYC).", "r²SCAN+rVV10 relaxation of a slab in our DFT code, 7 runs (36 to 100 atoms): 28 to 740 s each on 16 vCPUs (AMD EPYC, Intel Xeon).", "r²SCAN+rVV10 single point of a slab in our DFT code, 7 runs (36 to 100 atoms): 20 to 101 s each on 16 vCPUs (AMD EPYC, Intel Xeon)."]}